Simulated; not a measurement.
{"kind": "a ferroelectric domain wall", "material": "HfO₂", "phase": "the polar orthorhombic phase (Pca2₁), with its long axis a, its polar and spacer layers of oxygen stacked along b, and its polar axis c. Its non-polar parent is taken as the cubic fluorite", "condition": "a bulk crystal strained across its polar axis, by +3% along a and 0% along b, with c relaxed, as in a film", "wall": "180° wall on (100), with the tetragonal pattern kept and the polar layers shifted by half a cell", "domains": "B is A under the operation (a,−b,−c) about a cation's site of the cubic fluorite. The tetragonal pattern is the oxygen columns' alternating shift along a.", "route": "As the wall moves, each oxygen stays within its own tetrahedron of cations.", "method": "Plane-wave PAW DFT at 0 K, with no applied field and no zero-point energy, in the DFT code, whose builds are named with the runs below. The main method is r²SCAN+rVV10, on whose forces the structures were relaxed. The periodic cell has 120 sites and two walls, and is 54 Å long. The learned potential PET-MAD proposed some starts and steps.", "no_result": "On relaxing in r²SCAN+rVV10, the domains didn't keep their structure. The wall or the domains' own phase may be unstable, or the wall too thick for this cell.", "run_times": ["r²SCAN+rVV10 relaxation of the unit cell, with starts or steps proposed by the learned potential PET-MAD, and its Berry phases, 2 runs (12 atoms): 73 to 79 s each on 8 vCPUs (AMD EPYC).", "r²SCAN+rVV10 relaxations and elastic bands of a clean wall in the DFT code, with starts or steps proposed by the learned potential PET-MAD and a rough term for long-range fields (120 atoms): 546 s on 16 vCPUs (AMD EPYC).", "r²SCAN relaxation of the unit cell, with starts or steps proposed by the learned potential PET-MAD, and its Berry phases, 2 runs (12 atoms): 61 to 83 s each on 8 vCPUs (AMD EPYC).", "r²SCAN relaxations and elastic bands of a clean wall in the DFT code, with starts or steps proposed by the learned potential PET-MAD and a rough term for long-range fields (120 atoms): 1,365 s on 16 vCPUs (Intel Xeon Platinum 8375C).", "PBEsol relaxation of the unit cell, with starts or steps proposed by the learned potential PET-MAD, and its Berry phases, 2 runs (12 atoms): 63 to 91 s each on 8 vCPUs (AMD EPYC).", "PBEsol relaxations and elastic bands of a clean wall in the DFT code, with starts or steps proposed by the learned potential PET-MAD and a rough term for long-range fields (120 atoms): 482 s on 16 vCPUs (AMD EPYC)."]}